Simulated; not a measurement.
{"material": "Fm-3m NaF(100) on I-42d AgGaSe₂(110)", "family": "junctions of semiconductors and insulators", "design": {"substrate": "AgGaSe2", "film": "NaF", "fit": 1}, "method": "One abrupt interface between two stoichiometric slabs in vacuum, at 0 K, with the film strained to the substrate. Indices are on the axes of each space group's standard setting. Each crystal was relaxed beforehand in r²SCAN+rVV10 in VASP. The learned potential PET-MAD ranked its faces and endings, and with D3 chose the arrangement, and but for magnetic metals and some other magnets set the film's thinning and inner displacements and each slab's far face, which DFT holds as they are. r²SCAN+rVV10 in our DFT code (PAW, 480 eV, dipole correction) relaxed up to 6 Å on each side of the interface, and the same atoms of each slab alone, for up to three pairs of endings. The values are those of the pair with the highest work of separation less the cost of its two cuts, which is the potential's less what the bare slabs gain in DFT. Band edges are those of the unstrained bulk crystals in HSE06, plus any spin–orbit shift from r²SCAN in VASP, lined up by the atoms' potentials in each slab's middle, and followed to the interface along any field there.", "check_against_measurements": {"summary": "The valence offsets were compared with published measurements on 103 pairs, whatever face was measured, and the conduction offsets on 40, many of them derived from measured gaps. They were 0.91 and 0.93 eV off (root mean square). Half of the valence offsets were within 0.38 eV, but 19 missed by over 1 eV, and the worst by 3.9 eV. Sorted afterwards, those with a face that is said to be made neutral by a partly filled plane, or with a warning of a field, did no better than predicting no change, and those with a gap of over 6 eV were about 1.2 eV off. The work and the dipole are unchecked. About a fifth of the library was added after this comparison: most of its magnets, ordered alloys and semimetals, every crystal of over 24 atoms, and those with Pr, Nd or a noble gas.", "properties": {"valence offset": {"bar": "missed, with a mean error in a change of 0.92 eV, against a bar of 0.35 and 1.76 for predicting no change", "least_change_taken_as_resolved": "0.95 eV"}, "conduction offset": {"bar": "missed, with a mean error in a change of 0.70 eV, against a bar of 0.35 and 1.42 for predicting no change", "least_change_taken_as_resolved": "0.95 eV"}}}, "known_limit": "Our DFT code often warns that a k-mesh, which is shifted off Γ, lacks the crystal's symmetry. For 107 bulk crystals with that warning, the HSE06 gaps were within 0.1 eV of VASP's. Its effect on the slabs is untested.", "warnings": ["Nothing tests how far the two crystals would react in time, or whether this interface could be grown. Other faces, endings or oxygen contents can give very different values."], "caution": "Some of these results are doubtful; see the notes after them.", "substrate": {"formula": "AgGaSe2", "space_group": "I-42d", "lattice_lengths_A": [5.982, 5.982, 10.955], "face": "(110)", "cells_in_the_ending": 1, "outer_planes_before_relaxing": "AgGaSe₂, AgGaSe₂ at 2.2 Å", "on_the_relaxed_bare_face": "each element's outermost atom lies at a depth of 0.0 Å for Se, 1.1 Å for Ag and 1.1 Å for Ga", "hse06_gap_eV": 1.39, "r2scan_rvv10_gap_without_spin_orbit_coupling_eV": 0.83, "spin_orbit_coupling_included": true, "bare_ionisation_energy_eV": 5.96, "bare_electron_affinity_eV": 4.58}, "film": {"formula": "NaF", "space_group": "Fm-3m", "lattice_lengths_A": [4.546, 4.546, 4.546], "face": "(100)", "cells_in_the_ending": 1, "outer_planes_before_relaxing": "NaF, NaF at 2.3 Å", "on_the_relaxed_bare_face": "each element's outermost atom lies at a depth of 0.0 Å for F and 0.0 Å for Na", "note": "The lattice lengths are the unstrained crystal's, and the bare levels the strained film's.", "hse06_gap_eV": 8.84, "r2scan_rvv10_gap_without_spin_orbit_coupling_eV": 7.39, "spin_orbit_coupling_included": false, "bare_ionisation_energy_eV": 8.34, "bare_electron_affinity_eV": -0.5}, "fit": "9 cells of NaF(100) on 2 of AgGaSe₂(110), with [01-3] along [1-11], in 92.7 Å² and 232 atoms; the film is strained by +4.3% and −4.5% in the plane and +0.2% along its normal", "values": {"valence_offset_eV": -3.85, "conduction_offset_eV": 3.6, "work_of_separation_J_per_m2": 0.24, "shortest_distance_across_A": 1.9, "interface_dipole_eV": -1.47, "alignment": "straddling (type I), with the lower conduction edge in AgGaSe₂ and the higher valence edge in AgGaSe₂"}, "standard_errors": {}, "definitions": {"valence_offset_eV": "The film's valence edge less the substrate's.", "conduction_offset_eV": "The film's conduction edge less the substrate's.", "work_of_separation_J_per_m2": "The energy to part the interface into two relaxed slabs, with the film still strained.", "shortest_distance_across_A": "The shortest distance between an atom of the substrate and one of the film.", "interface_dipole_eV": "How far joining raises the film's levels against the substrate's, from where a common vacuum level puts them."}, "search": ["the learned potential PET-MAD, with D3's dispersion, relaxed 32 placings, and has a work of separation of 0.35 J/m² for this one", "AgGaSe₂ ends, before relaxing and in one cell of its face, in AgGaSe₂, AgGaSe₂ at 2.2 Å", "NaF ends, before relaxing and in one cell of its face, in NaF, NaF at 2.3 Å"], "other_endings": [], "bonding": "shortest distance across 1.90 Å (F–Ga, the film's atom first); contacts within 1.17 times their covalent radii and 0.7 Å of both atoms' shortest: F–Ga 1.1 per nm² at 1.90 Å, Na–Se 4.3 per nm² at 2.84–3.18 Å", "structure": {"cell_A": [[6.92, 0.0, 0.0], [3.42, 13.391, 0.0], [0.0, 0.0, 56.0]], "symbols": "Se Ag Ga Se Se Ag Ga Se Se Ag Ga Se Se Ag Ga Se Se Ag Ga Se Se Ag Ga Se Se Ag Ga Se Se Ag Ga Se Se Ag Ga Se Se Ag Ga Se Se Ag Ga Se Se Ag Ga Se Se Ag Ga Se Se Ag Ga Se Se Ag Ga Se Se Ag Ga Se Se Ag Ga Se Se Ag Ga Se Se Ag Ga Se Se Ag Ga Se Se Ag Ga Se Se Ag Ga Se Na F Na F Na F Na F Na F Na F Na F Na F Na F Na F Na F Na F Na F Na F Na F Na F Na F Na F Na F Na F Na F Na F Na F Na F Na F Na F Na F Na F Na F Na F Na F Na F Na F Na F Na F Na F Na F Na F Na F Na F Na F Na F Na F Na F Na F Na F Na F Na F Na F Na F Na F Na F Na F Na F Na F Na F Na F Na F Na F Na F Na F Na F Na F Na F Na F Na F Na F Na F Na F Na F Na F Na F", "substrate_atoms": 88, "positions_from_the_learned_potential_A": [[2.89, 6.03, 7.59], [2.32, 3.78, 8.7], [6.45, 0.19, 8.71], [6.92, 2.49, 8.26], [6.27, 5.83, 10.16], [7.17, 13.24, 10.01], [6.02, 3.42, 10.27], [3.77, 2.53, 10.46], [7.19, 2.64, 12.25], [6.9, 0.01, 12.4], [2.58, 3.34, 12.39], [2.69, 5.75, 12.48], [3.59, 2.41, 14.37], [6.05, 3.35, 14.5], [3.46, 0.0, 14.5], [6.33, 5.96, 14.63], [2.87, 5.96, 16.48], [2.58, 3.35, 16.61], [6.92, 0.0, 16.61], [7.05, 2.41, 16.74], [6.17, 5.76, 18.6], [3.46, 0.0, 18.73], [6.05, 3.35, 18.73], [3.75, 2.61, 18.86], [7.21, 2.61, 20.71], [6.92, 0.0, 20.84], [2.58, 3.35, 20.84], [2.71, 5.76, 20.97], [3.59, 2.41, 22.83], [6.05, 3.35, 22.96], [3.46, 0.0, 22.96], [6.33, 5.96, 23.09], [2.91, 5.87, 24.88], [2.58, 3.23, 25.17], [0.01, 0.04, 25.06], [6.98, 2.43, 25.25], [6.21, 5.75, 27.04], [7.1, 13.24, 27.33], [5.94, 3.35, 27.27], [3.66, 2.55, 27.48], [7.05, 2.67, 29.29], [6.47, 0.18, 28.74], [2.41, 3.53, 29.34], [2.41, 5.85, 29.63], [8.06, 12.72, 7.59], [7.49, 10.48, 8.7], [4.7, 6.89, 8.71], [5.17, 9.19, 8.26], [4.52, 12.53, 10.16], [2.0, 6.54, 10.01], [4.27, 10.12, 10.27], [8.94, 9.23, 10.46], [5.44, 9.34, 12.25], [5.15, 6.71, 12.4], [7.75, 10.03, 12.39], [7.86, 12.45, 12.48], [8.76, 9.1, 14.37], [4.29, 10.04, 14.5], [8.63, 6.7, 14.5], [4.58, 12.66, 14.63], [8.04, 12.66, 16.48], [7.76, 10.04, 16.61], [5.17, 6.7, 16.61], [5.3, 9.1, 16.74], [4.42, 12.45, 18.6], [8.63, 6.7, 18.73], [4.29, 10.04, 18.73], [8.92, 9.31, 18.86], [5.46, 9.31, 20.71], [5.17, 6.7, 20.84], [7.76, 10.04, 20.84], [7.88, 12.45, 20.97], [8.76, 9.1, 22.83], [4.29, 10.04, 22.96], [8.63, 6.7, 22.96], [4.58, 12.66, 23.09], [8.06, 12.66, 24.95], [7.69, 10.05, 25.04], [5.18, 6.67, 25.08], [5.25, 9.08, 25.2], [4.51, 12.46, 26.98], [1.89, 6.43, 27.18], [4.19, 10.07, 27.15], [8.86, 9.18, 27.25], [5.32, 9.42, 29.18], [4.59, 6.85, 28.74], [7.43, 10.42, 28.64], [7.81, 12.42, 29.7], [5.9, 8.9, 48.37], [3.79, 8.16, 48.41], [8.02, 9.65, 46.1], [5.91, 8.9, 46.09], [5.9, 8.9, 43.81], [6.49, 6.67, 43.81], [3.79, 8.16, 41.53], [5.9, 8.9, 41.53], [5.9, 8.9, 39.25], [5.32, 11.13, 39.25], [3.8, 8.16, 36.97], [5.91, 8.89, 36.97], [5.91, 8.9, 34.68], [3.81, 8.14, 34.69], [3.82, 8.17, 32.37], [5.93, 8.88, 32.39], [7.43, 11.88, 48.37], [5.32, 11.13, 48.41], [9.55, 12.62, 46.1], [7.44, 11.88, 46.09], [7.43, 11.88, 43.81], [8.01, 9.65, 43.81], [5.32, 11.13, 41.53], [7.43, 11.88, 41.53], [7.43, 11.88, 39.25], [3.43, 0.72, 39.25], [5.32, 11.13, 36.97], [7.43, 11.89, 36.98], [7.43, 11.87, 34.74], [5.31, 11.13, 34.68], [5.3, 11.09, 32.35], [7.41, 11.81, 32.55], [3.21, 10.39, 48.37], [8.01, 9.65, 48.41], [5.32, 11.14, 46.1], [3.21, 10.39, 46.09], [3.21, 10.39, 43.81], [3.79, 8.16, 43.81], [8.01, 9.65, 41.53], [3.21, 10.39, 41.53], [3.21, 10.39, 39.25], [9.54, 12.62, 39.25], [8.02, 9.64, 36.99], [3.21, 10.39, 36.97], [3.21, 10.38, 34.68], [8.02, 9.64, 34.74], [8.02, 9.65, 32.47], [3.21, 10.37, 32.4], [5.54, 1.46, 48.37], [3.43, 0.72, 48.41], [0.74, 2.21, 46.1], [5.55, 1.47, 46.09], [5.54, 1.46, 43.81], [9.54, 12.62, 43.81], [3.43, 0.72, 41.53], [5.54, 1.46, 41.53], [5.54, 1.46, 39.25], [4.96, 3.69, 39.25], [3.43, 0.71, 36.96], [5.54, 1.47, 36.92], [5.54, 1.45, 34.62], [3.4, 0.77, 34.6], [3.42, 0.55, 32.24], [5.44, 1.47, 32.36], [4.73, 13.36, 48.37], [9.54, 12.62, 48.41], [3.43, 0.72, 46.1], [4.74, 13.37, 46.09], [4.74, 13.37, 43.81], [5.32, 11.13, 43.81], [9.54, 12.62, 41.53], [4.74, 13.37, 41.53], [4.74, 13.37, 39.25], [0.73, 2.21, 39.25], [9.55, 12.62, 36.97], [4.74, 13.38, 36.94], [4.74, 13.34, 34.64], [9.54, 12.63, 34.67], [9.52, 12.57, 32.37], [4.71, 13.37, 32.33], [7.07, 4.44, 48.37], [4.96, 3.69, 48.41], [2.27, 5.19, 46.1], [7.08, 4.44, 46.09], [7.07, 4.44, 43.81], [0.73, 2.21, 43.81], [4.96, 3.69, 41.53], [7.07, 4.44, 41.53], [7.07, 4.44, 39.25], [6.49, 6.67, 39.25], [4.96, 3.69, 36.95], [7.07, 4.42, 36.93], [7.06, 4.43, 34.64], [4.93, 3.67, 34.55], [5.09, 3.73, 32.16], [7.22, 4.38, 32.39], [2.84, 2.95, 48.37], [0.73, 2.21, 48.41], [4.96, 3.7, 46.1], [2.85, 2.95, 46.09], [2.84, 2.95, 43.81], [3.43, 0.72, 43.81], [0.73, 2.21, 41.53], [2.84, 2.95, 41.53], [2.84, 2.95, 39.25], [2.26, 5.18, 39.25], [0.73, 2.19, 36.95], [2.85, 2.94, 36.99], [2.85, 2.94, 34.79], [0.77, 2.21, 34.57], [0.64, 2.12, 32.27], [2.91, 2.85, 31.04], [8.6, 7.41, 48.37], [6.49, 6.67, 48.41], [3.79, 8.16, 46.1], [8.6, 7.42, 46.09], [8.6, 7.41, 43.81], [2.26, 5.18, 43.81], [6.49, 6.67, 41.53], [8.6, 7.41, 41.53], [8.6, 7.41, 39.25], [8.01, 9.65, 39.25], [6.49, 6.67, 36.97], [8.61, 7.4, 36.98], [8.61, 7.43, 34.73], [6.52, 6.65, 34.68], [6.55, 6.68, 32.37], [8.62, 7.49, 32.49], [4.37, 5.93, 48.37], [2.26, 5.18, 48.41], [6.49, 6.67, 46.1], [4.38, 5.93, 46.09], [4.37, 5.93, 43.81], [4.96, 3.69, 43.81], [2.26, 5.18, 41.53], [4.37, 5.93, 41.53], [4.37, 5.93, 39.25], [3.79, 8.16, 39.25], [2.26, 5.19, 36.97], [4.38, 5.91, 36.95], [4.4, 5.92, 34.67], [2.29, 5.13, 34.65], [2.3, 5.37, 32.42], [4.46, 5.89, 32.41]], "relaxed_positions_A": [[2.89, 6.03, 7.59], [2.32, 3.78, 8.7], [6.45, 0.19, 8.71], [6.92, 2.49, 8.26], [6.27, 5.83, 10.16], [7.17, 13.24, 10.01], [6.02, 3.42, 10.27], [3.77, 2.53, 10.46], [7.19, 2.64, 12.25], [6.9, 0.01, 12.4], [2.58, 3.34, 12.39], [2.69, 5.75, 12.48], [3.59, 2.41, 14.37], [6.05, 3.35, 14.5], [3.46, 0.0, 14.5], [6.33, 5.96, 14.63], [2.87, 5.96, 16.48], [2.58, 3.35, 16.61], [6.92, 0.0, 16.61], [7.05, 2.41, 16.74], [6.17, 5.76, 18.6], [3.46, 0.0, 18.73], [6.05, 3.35, 18.73], [3.75, 2.61, 18.86], [7.21, 2.61, 20.71], [6.92, 0.0, 20.84], [2.58, 3.35, 20.84], [2.71, 5.76, 20.97], [3.59, 2.41, 22.83], [6.05, 3.35, 22.96], [3.46, 0.0, 22.96], [6.33, 5.96, 23.09], [2.9, 5.88, 24.89], [2.58, 3.23, 25.17], [0.0, 0.03, 25.05], [6.98, 2.43, 25.26], [6.19, 5.74, 27.05], [7.09, 13.24, 27.37], [5.94, 3.33, 27.28], [3.66, 2.54, 27.48], [7.04, 2.66, 29.3], [6.46, 0.17, 28.73], [2.4, 3.54, 29.34], [2.41, 5.86, 29.63], [8.06, 12.72, 7.59], [7.49, 10.48, 8.7], [4.7, 6.89, 8.71], [5.17, 9.19, 8.26], [4.52, 12.53, 10.16], [2.0, 6.54, 10.01], [4.27, 10.12, 10.27], [8.94, 9.23, 10.46], [5.44, 9.34, 12.25], [5.15, 6.71, 12.4], [7.75, 10.03, 12.39], [7.86, 12.45, 12.48], [8.76, 9.1, 14.37], [4.29, 10.04, 14.5], [8.63, 6.7, 14.5], [4.58, 12.66, 14.63], [8.04, 12.66, 16.48], [7.76, 10.04, 16.61], [5.17, 6.7, 16.61], [5.3, 9.1, 16.74], [4.42, 12.45, 18.6], [8.63, 6.7, 18.73], [4.29, 10.04, 18.73], [8.92, 9.31, 18.86], [5.46, 9.31, 20.71], [5.17, 6.7, 20.84], [7.76, 10.04, 20.84], [7.88, 12.45, 20.97], [8.76, 9.1, 22.83], [4.29, 10.04, 22.96], [8.63, 6.7, 22.96], [4.58, 12.66, 23.09], [8.04, 12.67, 24.95], [7.69, 10.06, 25.03], [5.18, 6.67, 25.07], [5.25, 9.08, 25.2], [4.51, 12.45, 26.98], [1.88, 6.41, 27.19], [4.19, 10.06, 27.15], [8.86, 9.18, 27.24], [5.32, 9.42, 29.18], [4.57, 6.86, 28.74], [7.42, 10.43, 28.62], [7.82, 12.4, 29.71], [5.91, 8.89, 48.38], [3.8, 8.15, 48.41], [8.03, 9.64, 46.11], [5.92, 8.9, 46.1], [5.91, 8.89, 43.81], [6.49, 6.66, 43.81], [3.8, 8.15, 41.54], [5.91, 8.89, 41.54], [5.91, 8.89, 39.26], [5.33, 11.13, 39.26], [3.8, 8.15, 36.97], [5.91, 8.89, 36.98], [5.92, 8.89, 34.68], [3.82, 8.13, 34.7], [3.83, 8.16, 32.36], [5.94, 8.87, 32.42], [7.44, 11.87, 48.38], [5.33, 11.13, 48.41], [9.56, 12.62, 46.11], [7.45, 11.87, 46.1], [7.44, 11.87, 43.81], [8.02, 9.64, 43.81], [5.33, 11.13, 41.54], [7.44, 11.87, 41.54], [7.44, 11.87, 39.26], [3.44, 0.71, 39.26], [5.32, 11.12, 36.97], [7.44, 11.89, 36.99], [7.43, 11.87, 34.75], [5.31, 11.12, 34.7], [5.32, 11.09, 32.34], [7.42, 11.81, 32.58], [3.21, 10.38, 48.38], [8.02, 9.64, 48.41], [5.33, 11.13, 46.11], [3.22, 10.38, 46.1], [3.22, 10.38, 43.81], [3.8, 8.15, 43.81], [8.02, 9.64, 41.54], [3.22, 10.38, 41.54], [3.22, 10.38, 39.26], [9.55, 12.61, 39.26], [8.02, 9.64, 36.99], [3.21, 10.38, 36.98], [3.22, 10.38, 34.68], [8.03, 9.64, 34.75], [8.03, 9.65, 32.47], [3.22, 10.37, 32.42], [5.55, 1.45, 48.38], [3.44, 0.71, 48.41], [0.75, 2.2, 46.11], [5.56, 1.46, 46.1], [5.55, 1.45, 43.81], [9.55, 12.61, 43.81], [3.44, 0.71, 41.54], [5.55, 1.45, 41.54], [5.55, 1.45, 39.26], [4.97, 3.69, 39.26], [3.44, 0.71, 36.96], [5.54, 1.47, 36.94], [5.55, 1.45, 34.63], [3.41, 0.76, 34.62], [3.43, 0.55, 32.23], [5.45, 1.47, 32.37], [4.74, 13.36, 48.38], [9.55, 12.61, 48.41], [3.44, 0.71, 46.11], [4.75, 13.36, 46.1], [4.74, 13.36, 43.81], [5.33, 11.13, 43.81], [9.55, 12.61, 41.54], [4.74, 13.36, 41.54], [4.74, 13.36, 39.26], [0.74, 2.2, 39.26], [9.56, 12.61, 36.97], [4.75, 13.37, 36.95], [4.75, 13.34, 34.64], [9.55, 12.63, 34.69], [9.53, 12.56, 32.38], [4.72, 13.37, 32.35], [7.08, 4.43, 48.38], [4.97, 3.69, 48.41], [2.27, 5.18, 46.11], [7.08, 4.43, 46.1], [7.08, 4.43, 43.81], [0.74, 2.2, 43.81], [4.97, 3.69, 41.54], [7.08, 4.43, 41.54], [7.08, 4.43, 39.26], [6.49, 6.66, 39.26], [4.97, 3.69, 36.96], [7.08, 4.41, 36.95], [7.07, 4.42, 34.65], [4.93, 3.66, 34.58], [5.09, 3.72, 32.14], [7.22, 4.38, 32.41], [2.85, 2.94, 48.38], [0.74, 2.2, 48.41], [4.97, 3.69, 46.11], [2.86, 2.94, 46.1], [2.85, 2.94, 43.81], [3.44, 0.71, 43.81], [0.74, 2.2, 41.54], [2.85, 2.94, 41.54], [2.85, 2.94, 39.26], [2.27, 5.17, 39.26], [0.73, 2.19, 36.96], [2.85, 2.94, 36.99], [2.86, 2.94, 34.79], [0.78, 2.2, 34.59], [0.65, 2.12, 32.27], [2.9, 2.85, 31.04], [8.61, 7.4, 48.38], [6.49, 6.66, 48.41], [3.8, 8.15, 46.11], [8.61, 7.41, 46.1], [8.61, 7.41, 43.81], [2.27, 5.17, 43.81], [6.49, 6.66, 41.54], [8.61, 7.41, 41.54], [8.61, 7.41, 39.26], [8.02, 9.64, 39.26], [6.49, 6.66, 36.97], [8.61, 7.39, 36.99], [8.62, 7.42, 34.73], [6.52, 6.64, 34.69], [6.55, 6.68, 32.36], [8.63, 7.48, 32.51], [4.38, 5.92, 48.38], [2.27, 5.17, 48.41], [6.5, 6.67, 46.11], [4.39, 5.92, 46.1], [4.38, 5.92, 43.81], [4.97, 3.69, 43.81], [2.27, 5.17, 41.54], [4.38, 5.92, 41.54], [4.38, 5.92, 39.26], [3.8, 8.15, 39.26], [2.27, 5.18, 36.98], [4.39, 5.9, 36.96], [4.41, 5.92, 34.67], [2.3, 5.13, 34.67], [2.3, 5.36, 32.42], [4.46, 5.88, 32.43]], "largest_force_eV_per_A": 0.04}, "notes_on_the_results": {"warnings": ["The joined cell has rearranged, moving an atom of F in NaF by 1.4 Å, and another search could end elsewhere."]}, "run_times": ["structure search with the learned potential PET-MAD and D3 (232 atoms): 397 s on 16 vCPUs (AMD EPYC).", "r²SCAN+rVV10 potentials and edges of a bulk crystal in our DFT code, 2 runs (2 to 8 atoms): 4 to 7 s each on 16 vCPUs (AMD EPYC, Intel Xeon).", "HSE06 band edges of a bulk crystal in our DFT code, 2 runs (2 to 8 atoms): 6 to 15 s each on 16 vCPUs (AMD EPYC).", "r²SCAN+rVV10 relaxation of a slab in our DFT code, 3 runs (88 to 232 atoms): 141 to 1,894 s each on 16 vCPUs (AMD EPYC, Intel Xeon).", "r²SCAN+rVV10 single point of a slab in our DFT code, 3 runs (88 to 232 atoms): 55 to 1,063 s each on 16 vCPUs (AMD EPYC, Intel Xeon)."]}